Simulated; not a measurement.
{"formula": "Eu3N2Cl", "space_group": "P6_3/mmc", "property": "relaxed structure and formation energy", "method": {"name": "r²SCAN", "program": "dft", "known_error": "On compounds other than oxides and halides in our tests, it missed measured formation enthalpies by 0.06 eV per atom and volumes by 1.6% on average. Its competing phases and elements may have used any of our builds. Put on one zero, their energies agreed within 0.13 meV per atom in nine of ten, but about one magnetic run in fifty ended in another state."}, "notes": ["A learned potential took the relaxation's first steps, and DFT finished it. No distortion of lower symmetry was looked for, except any that an order of spins or orbitals brings, so the crystal may be unstable against one.", "The hull is built from a list of measured and predicted phases of these elements, in the same method. Most of those were relaxed by a learned potential and then loosely by DFT, which in a few left the potential's cell as it was.", "The states at the Fermi level are averaged over about 0.1 eV.", "A label such as Eu1 counts that element's sites, in the structure's order.", "The formation energy is relative to distorted bcc Eu (antiferromagnetic in r²SCAN), N₂ molecules and Cl₂ molecules.", "Our list of phases has no other structure of this formula, so none was compared.", "r²SCAN can make the volume of a compound of divalent Eu 5% too small.", "r²SCAN can choose the wrong magnetic order in a metal."], "caution": "Some of these results are doubtful; see the notes after them.", "values": {"formation_energy_eV_per_atom": -1.612, "energy_above_hull_meV_per_atom": 0, "cohesive_energy_eV_per_atom": 4.52, "band_gap_eV": 0.0, "states_at_fermi_level_per_eV_per_atom": 1.38, "unenhanced_sommerfeld_coefficient_mJ_per_K2_per_mol_of_atoms": 3.25, "density_g_per_cm3": 7.41, "volume_Å3_per_atom": 19.4, "magnetic_order": "ferromagnetic", "kind_of_order_is_decided_in_this_method": false, "net_moment_μB_per_formula_unit": 20.0, "dimensions_of_bonding": 3, "is_polar": false, "nearest_neighbours_Å": {"Eu–N": 2.44, "Eu–Cl": 3.06}, "neighbours": {"Eu1": "6 N at 2.64 Å [EuN₆ octahedron]", "Eu2": "3 N at 2.44 Å and 3 Cl at 3.06 Å [EuN₃Cl₃ octahedron, angles 74 to 97°]", "N": "6 Eu (3 at 2.44 and 3 at 2.64 Å)", "Cl": "6 Eu at 3.06 Å"}, "shortest_distances_of_other_pairs_Å": {"Eu–Eu": 3.5}, "lowest_mixture_of_other_formulas": [{"formula": "Eu4N3Cl", "space_group": "P6_3/mmc", "share_of_atoms": 0.667, "formation_energy_eV_per_atom": -1.494, "structure_is_by_analogy": true}, {"formula": "Eu2NCl", "space_group": "R-3m", "share_of_atoms": 0.333, "formation_energy_eV_per_atom": -1.784, "structure_is_by_analogy": true}], "energy_above_that_mixture_meV_per_atom": -21}, "structure": {"cell": {"a": 3.666, "c": 20.005}, "sites": [["Eu", "2a", 0, 0, 0], ["Eu", "4f", "1/3", "2/3", 0.1396], ["N", "4f", "1/3", "2/3", 0.5789], ["Cl", "2b", 0, 0, 0.25]], "relaxed_in": "r²SCAN", "before_relaxation": {"source": "a guess, made by putting other elements into another crystal's structure, and relaxing or resizing it with learned potentials", "space_group": "P6_3/mmc", "cell": {"a": 3.668, "c": 19.893}, "sites": [["Eu", "2a", 0, 0, 0], ["Eu", "4f", "1/3", "2/3", 0.1396], ["N", "4f", "1/3", "2/3", 0.5795], ["Cl", "2b", 0, 0, 0.25]]}}, "notes_on_the_results": {"notes": ["Through its 6 N, Eu1 shares edges with 12 Eu, and corners with 6 Eu (Eu–N–Eu 173°). Through its 3 N and 3 Cl, Eu2 shares a face with 1 Eu, edges with 9 Eu, and corners with 9 Eu (Eu–N/Cl–Eu 140 to 173°).", "The relaxed crystal is itself among the listed phases, one built by analogy with a form of Nd₃N₂Cl.", "The magnetic order is undecided, since the lowest states are too close to rank with confidence.", "It has no gap, as the valence and conduction bands overlap, by at least 0.36 eV. r²SCAN puts europium's filled 4f states too high, which often closes a gap, and then makes its magnetic order unreliable. In that functional the crystal's electrons nearly fill whole bands, so the real one may well be a semiconductor."]}, "run_times": {"relaxation_and_ground_state": ["The learned potential PET-OMat, first guess at the structure, which DFT may not use (12 atoms): 5 s on 4 vCPUs (AMD EPYC).", "r²SCAN single point, 10 runs (12 atoms, spin-polarised): from 20 s (200 k-points, light settings) to 37 s (98 k-points, light settings) on 4 vCPUs (Intel Xeon), summing to 4.9 min.", "r²SCAN single point, 6 runs (spin-polarised): from 14 s (12 atoms, 588 k-points) to 2.1 min (48 atoms, 72 k-points, light settings) on 16 vCPUs (Intel Xeon), summing to 4.6 min.", "r²SCAN single point (24 atoms, 100 k-points, spin-polarised, light settings): 50 s on 32 vCPUs (Intel Xeon).", "r²SCAN relaxation (12 atoms, 200 k-points, spin-polarised, 5 steps): 20 s on 16 vCPUs (Intel Xeon).", "r²SCAN single point, 8 runs (12 atoms, 200 k-points, spin-polarised, light settings): 87 s to 43 min each on 4 vCPUs (Intel Xeon), summing to 80 min.", "r²SCAN single point (12 atoms, 200 k-points, spin-polarised, light settings): 7.1 min on 16 vCPUs (Intel Xeon).", "r²SCAN single point with band energies, 2 runs (12 atoms, 588 k-points, spin-polarised): 20 s (bands at 5 k-points) and 40 s (bands at 111 k-points) on 16 vCPUs (Intel Xeon).", "Together these used 9.6 vCPU-hours."]}}